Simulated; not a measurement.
{"formula": "Co3Ta2S8", "space_group": "Pbam", "property": "magnetic ground state among collinear orders", "method": {"name": "r²SCAN", "program": "dft", "known_error": "On metals of V to Ni other than oxides and halides in our tests, it told rightly whether a magnet has a net moment or is an antiferromagnet in 82 of 96, made strong magnets' net moments 14% too large on average, and gave moments to 13 of 22 that have no magnetic order. Its competing phases and elements may have used any of our builds. Put on one zero, their energies agreed within 0.13 meV per atom in nine of ten, but about one magnetic run in fifty ended in another state."}, "notes": ["The moments are spins alone, and a site's is that within a sphere whose radius is about 0.4 of its atom's shortest bond.", "A label such as Co1 counts that element's sites, in the structure's order.", "The values with spin–orbit coupling rest on a further run, with no atom moved and the spins started along c. All the others leave it out.", "Without a U, r²SCAN can turn an insulating sulfide or selenide with moments into a metal, as r²SCAN did GaV₄S₈ in our tests, though most such metals had no gap in HSE06 either.", "r²SCAN can give a metal moments that are too large, or that the real one lacks, and can choose the wrong order."], "caution": "Some of these results are doubtful; see the notes after them.", "structure": {"cell": {"a": 10.379, "b": 14.386, "c": 3.276}, "sites": [["Co", "2a", 0, 0, 0], ["Co", "4g", 0.1436, 0.2667, 0], ["Ta", "4h", 0.1897, 0.8751, 0.5], ["S", "4g", 0.0147, 0.8461, 0], ["S", "4g", 0.2125, 1.0011, 0], ["S", "4h", 0.0769, 0.361, 0.5], ["S", "4h", 0.2314, 0.7099, 0.5]], "relaxed_in": "r²SCAN", "starting_structure": "a guess, made by putting other elements into another crystal's structure, and relaxing or resizing it with learned potentials"}, "values": {"magnetic_order": "ferromagnetic", "kind_of_order_is_decided_in_this_method": true, "net_moment_μB_per_formula_unit": 3.0, "magnetisation_T": 0.14, "site_moments_μB": {"Co1": 1.09, "Co2": 1.02, "Ta": -0.07}, "spin_polarisation_at_fermi_level_percent": -99, "whole_band_gap_of_the_insulating_spin_eV": 0.65, "with_spin_orbit": {"sizes_of_spin_moments_μB": {"Co": 1.04}, "net_spin_moment_μB_per_formula_unit": 2.99}, "without_it_on_the_same_k_points": {"sizes_of_spin_moments_μB": {"Co": 1.04}, "net_spin_moment_μB_per_formula_unit": 3.0}, "list_of_orders": [{"order": "parallel spins", "energy_meV_per_magnetic_atom": 0}, {"order": "spins opposed in none of the Co1–Co1 pairs at 3.28 Å, all of the Co1–Co2 pairs at 4.12 Å and none at 4.99 Å", "energy_meV_per_magnetic_atom": 7.6}, {"order": "spins opposed in none of the Co1–Co1 pairs at 3.28 Å, all of the Co1–Co2 pairs at 4.12 Å and all at 4.99 Å", "energy_meV_per_magnetic_atom": 11.7}, {"order": "spins opposed in all of the Co1–Co1 pairs at 3.28 Å, none of the Co1–Co2 pairs at 4.12 Å and all at 4.99 Å", "energy_meV_per_magnetic_atom": 26}]}, "ground_state": {"method": "r²SCAN", "program": "dft", "energy_above_hull_meV_per_atom": 72}, "notes_on_the_results": {"notes": ["By their coarse meshes of k-points, the list's energies can be several meV off.", "The polarisation is averaged over about 0.1 eV, and is negative since it favours the minority spin.", "This is the lowest state found from 15 collinear starts. The list's distances and energies, per Co, are from rougher runs with fewer k-points, on the structure relaxed from parallel spins. With the full k-points, and relaxed only where that promised a gain, the best other state lies 7.3 meV per Co higher. The list leaves out further states, from +17.5 up.", "It is a half-metal, with its gap in the majority spin."]}}